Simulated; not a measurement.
{"series": "Tensile strength of the Σ7 (321)[-111] symmetric tilt boundary of Au (fcc) with guests, at 3.1 atoms per nm²", "what_changes": "the guest", "about": "These values are gathered from the members' own records, and the series may have further members that aren't given here. A pair of members is compared in the methods that have both. The methods disagree on it if two put it in opposite orders, each by more than any stated margin, and it's otherwise too close to tell if one is within that margin. Signs are counted likewise. A percentage is null where the mean size is within the margin. Agreement between methods doesn't show that they're right.", "quantities": [{"quantity": "the ideal tensile strength, in GPa", "methods_and_checks": ["Plane-wave PAW DFT in VASP 6.6.1 (our patched build, which its runs name), at 0 K, without vibrations or spin–orbit coupling. A periodic bicrystal is stretched along its boundaries' normal, with its width held at the bulk's and no shear strain, and its atoms are relaxed at each step. The strength is the highest normal stress on that path. r²SCAN, PBEsol and RPBE each have a path of their own, on their own lattice and with their own random shaking. The cell is too small for a crack or a dislocation to start locally, so this is an ideal strength, far above a real one. In our tests, other shaking and a finer k-mesh changed 15 strengths of six boundaries by a median 2%, but one by over 10% (Cu with Bi), and moved Cu's stresses before the peak by up to 9% of its strength, and Al's by about 5%. Merely rerunning an Ir boundary that rearranges changed its strength by up to 12%. Doubling the cell's narrow side lowered the strength of Mo's Σ5 (310) by 11%, and made the Σ3 (111) of Mo and W give way sooner too, but didn't change that of NiAl's Σ5 (310). A second code, our DFT code, with the unstretched cell's height and shear relaxed, gave seven r²SCAN strengths from 5% lower to 0.5% higher. This sort passed its lab check, of the sign of a guest's effect in metals, but with no margin. By the median of two or three boundaries, r²SCAN had the right sign for 36 of 37 pairs of guest and metal that mechanical tests find embrittled, and for 4 of 6 that they find strengthened. Three of those six changes are within 2% of zero, and it wrongly has Th weaken Ir by about 30%. Two more pairs had too few values. Most of the measurements are loose, and the strengths' sizes are unchecked."], "members": [{"member": "K in place of Au", "note": "In r²SCAN, PBEsol and RPBE, the boundary with K gave way in part before its highest stress, so that is a rearranged structure's, and may depend much on the steps and the shaking. In PBEsol, the boundary with K has a step that didn't converge, so its highest stress is less sure.", "r²SCAN": 7.1, "PBEsol": 7.7, "RPBE": 4.6}, {"member": "Sn in place of Au", "note": "At its highest point in PBEsol the fixed cell also bears a shear stress, of up to 6% of its strength, so grains that were free to slide might give another value.", "r²SCAN": 8.0, "PBEsol": 9.8, "RPBE": 5.5}, {"member": "Tl in place of Au", "note": "At its highest point in PBEsol and RPBE the fixed cell also bears a shear stress, of up to 8% of its strength, so grains that were free to slide might give another value. In r²SCAN, PBEsol and RPBE, the boundary with Tl gave way in part before its highest stress, so that is a rearranged structure's, and may depend much on the steps and the shaking.", "r²SCAN": 6.8, "PBEsol": 8.2, "RPBE": 4.1}, {"member": "Pb in place of Au", "note": "In r²SCAN and RPBE, the boundary with Pb left its starting form before its highest stress, as neighbours slid by over 1 Å, so that is a rearranged structure's. In PBEsol, the boundary with Pb gave way in part before its highest stress, so that is a rearranged structure's, and may depend much on the steps and the shaking.", "r²SCAN": 7.0, "PBEsol": 9.8, "RPBE": 5.1}, {"member": "Bi in place of Au", "note": "In r²SCAN, PBEsol and RPBE, the boundary with Bi left its starting form before its highest stress, as neighbours slid by over 1 Å, so that is a rearranged structure's.", "r²SCAN": 6.9, "PBEsol": 10.0, "RPBE": 5.5}], "agreement": {"margin": 0.5, "all methods": {"on_each_member's_sign": {"agree": 5, "disagree": 0}, "on_each_pair's_order": {"agree": 2, "disagree": 0, "too_close_to_tell": 8}}, "PBEsol against r²SCAN": {"on_each_member's_sign": {"agree": 5, "disagree": 0}, "on_each_pair's_order": {"agree": 2, "disagree": 0, "too_close_to_tell": 8}, "mean_difference": 1.94, "mean_absolute_difference_as_percent_of_the_mean_size": 27.1, "mean_absolute_difference_in_changes_between_members_as_percent_of_their_mean_size": 246.2}, "RPBE against r²SCAN": {"on_each_member's_sign": {"agree": 5, "disagree": 0}, "on_each_pair's_order": {"agree": 2, "disagree": 0, "too_close_to_tell": 8}, "mean_difference": -2.2, "mean_absolute_difference_as_percent_of_the_mean_size": 30.7, "mean_absolute_difference_in_changes_between_members_as_percent_of_their_mean_size": 123.1}}}, {"quantity": "its change from that of the clean boundary, in per cent", "methods_and_checks": ["Plane-wave PAW DFT in VASP 6.6.1 (our patched build, which its runs name), at 0 K, without vibrations or spin–orbit coupling. A periodic bicrystal is stretched along its boundaries' normal, with its width held at the bulk's and no shear strain, and its atoms are relaxed at each step. The strength is the highest normal stress on that path. r²SCAN, PBEsol and RPBE each have a path of their own, on their own lattice and with their own random shaking. The cell is too small for a crack or a dislocation to start locally, so this is an ideal strength, far above a real one. In our tests, other shaking and a finer k-mesh changed 15 strengths of six boundaries by a median 2%, but one by over 10% (Cu with Bi), and moved Cu's stresses before the peak by up to 9% of its strength, and Al's by about 5%. Merely rerunning an Ir boundary that rearranges changed its strength by up to 12%. Doubling the cell's narrow side lowered the strength of Mo's Σ5 (310) by 11%, and made the Σ3 (111) of Mo and W give way sooner too, but didn't change that of NiAl's Σ5 (310). A second code, our DFT code, with the unstretched cell's height and shear relaxed, gave seven r²SCAN strengths from 5% lower to 0.5% higher. This sort passed its lab check, of the sign of a guest's effect in metals, but with no margin. By the median of two or three boundaries, r²SCAN had the right sign for 36 of 37 pairs of guest and metal that mechanical tests find embrittled, and for 4 of 6 that they find strengthened. Three of those six changes are within 2% of zero, and it wrongly has Th weaken Ir by about 30%. Two more pairs had too few values. Most of the measurements are loose, and the strengths' sizes are unchecked."], "members": [{"member": "K in place of Au", "note": "In r²SCAN, PBEsol and RPBE, the boundary with K gave way in part before its highest stress, so that is a rearranged structure's, and may depend much on the steps and the shaking. In PBEsol, the boundary with K has a step that didn't converge, so its highest stress is less sure.", "r²SCAN": -31.8, "PBEsol": -39.9, "RPBE": -35.9}, {"member": "Sn in place of Au", "note": "At its highest point in PBEsol the fixed cell also bears a shear stress, of up to 6% of its strength, so grains that were free to slide might give another value.", "r²SCAN": -23.0, "PBEsol": -23.4, "RPBE": -23.2}, {"member": "Tl in place of Au", "note": "At its highest point in PBEsol and RPBE the fixed cell also bears a shear stress, of up to 8% of its strength, so grains that were free to slide might give another value. In r²SCAN, PBEsol and RPBE, the boundary with Tl gave way in part before its highest stress, so that is a rearranged structure's, and may depend much on the steps and the shaking.", "r²SCAN": -33.8, "PBEsol": -36.1, "RPBE": -42.7}, {"member": "Pb in place of Au", "note": "In r²SCAN and RPBE, the boundary with Pb left its starting form before its highest stress, as neighbours slid by over 1 Å, so that is a rearranged structure's. In PBEsol, the boundary with Pb gave way in part before its highest stress, so that is a rearranged structure's, and may depend much on the steps and the shaking.", "r²SCAN": -32.2, "PBEsol": -23.2, "RPBE": -29.1}, {"member": "Bi in place of Au", "note": "In r²SCAN, PBEsol and RPBE, the boundary with Bi left its starting form before its highest stress, as neighbours slid by over 1 Å, so that is a rearranged structure's.", "r²SCAN": -33.6, "PBEsol": -22.2, "RPBE": -23.1}], "agreement": {"margin": 10.0, "all methods": {"on_each_member's_sign": {"agree": 5, "disagree": 0}, "on_each_pair's_order": {"agree": 1, "disagree": 0, "too_close_to_tell": 9}}, "PBEsol against r²SCAN": {"on_each_member's_sign": {"agree": 5, "disagree": 0}, "on_each_pair's_order": {"agree": 1, "disagree": 0, "too_close_to_tell": 9}, "mean_difference": 1.92, "mean_absolute_difference_as_percent_of_the_mean_size": 20.2, "mean_absolute_difference_in_changes_between_members_as_percent_of_their_mean_size": null}, "RPBE against r²SCAN": {"on_each_member's_sign": {"agree": 5, "disagree": 0}, "on_each_pair's_order": {"agree": 1, "disagree": 0, "too_close_to_tell": 9}, "mean_difference": 0.08, "mean_absolute_difference_as_percent_of_the_mean_size": 17.4, "mean_absolute_difference_in_changes_between_members_as_percent_of_their_mean_size": null}}}]}